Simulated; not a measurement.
{"material": "P6₃/mmc Hf₂S(10-12) on P2/c ScTaO₄(11-1)", "family": "metals on semiconductors and insulators", "design": {"substrate": "ScTaO4", "film": "Hf2S", "fit": 1}, "method": "One abrupt interface between two stoichiometric slabs in vacuum, at 0 K, with the film strained to the substrate. Indices are on the axes of each space group's standard setting. Each crystal was relaxed beforehand in r²SCAN+rVV10 in VASP. The learned potential PET-MAD ranked its faces and endings, and with D3 chose the arrangement, and but for magnetic metals and some other magnets set the film's thinning and inner displacements and each slab's far face, which DFT holds as they are. r²SCAN+rVV10 in our DFT code (PAW, 480 eV, dipole correction) relaxed up to 6 Å on each side of the interface, and the same atoms of each slab alone, for up to three pairs of endings. The values are those of the pair with the highest work of separation less the cost of its two cuts, which is the potential's less what the bare slabs gain in DFT. Band edges are those of the unstrained bulk crystals in HSE06, plus any spin–orbit shift from r²SCAN in VASP, lined up by the atoms' potentials in each slab's middle, and followed to the interface along any field there.", "check_against_measurements": {"summary": "The barriers were compared with published measurements on 249 pairs, whatever face was measured and with a pair's two barriers related by its measured gap, and were 0.45 eV off for electrons and 0.53 for holes (root mean square), with the largest misses on wide gaps. Their differences between two substrates under one metal beat predicting none, though for electrons only narrowly without the gaps of over 5 eV, but those between two metals on one substrate didn't: they were 0.44 eV off against 0.38, though 70% of those measured at 0.2 eV or more had the right sign. The works were compared with those of 62 pairs, mostly from liquid drops on ceramics or glass and then raised by 28% (the median by which the solid metals' calculated surface energies exceed their liquids' measured surface tensions), and were 0.76 J/m² too high on average, most of all on nitrides, SiC and diamond, and their differences were worse than predicting none (1.04 against 0.54 J/m²). The dipole is unchecked. Where two metals' barriers were calculated to differ by 0.65 eV or more, the measured difference was typically a third of that, so a ranking of metals is the calculation's, and may not hold in real contacts. The 25 electron barriers that were calculated at 0.6 eV or less, with 1.5 eV or more for holes, were 0.5 eV too low on average. About a fifth of the library was added after this comparison: most of its magnets, ordered alloys and semimetals, every crystal of over 24 atoms, and those with Pr, Nd or a noble gas. Eleven electron barriers with those metals, seven of them Cr's, were then 0.77 eV off, or 0.43 without Cr on BN, which was 2.2 eV too low. Three more were stopped unfinished.", "properties": {"electron barrier": {"bar": "missed, with an error in a change of substrate of 0.63 eV, against a bar of 0.40 and 1.31 for predicting no change", "least_change_taken_as_resolved": "0.65 eV"}, "hole barrier": {"bar": "missed, with an error in a change of substrate of 0.80 eV, against a bar of 0.40 and 1.71 for predicting no change", "least_change_taken_as_resolved": "0.8 eV"}}, "failed": {"a barrier's change between two metals on one substrate": "an error of 0.44 eV, against a bar of 0.40 and 0.38 for predicting no change", "work of separation": "an error in a change of 1.04 J/m², against a bar of 0.45 and 0.54 for predicting no change"}}, "known_limit": "Against measurements of liquid metals on crystals with a gap, this method's works of separation did worse than predicting no change. They are those of ideal, clean faces, and can be many times the measured ones, above all on diamond, SiC and nitrides.", "warnings": ["Nothing tests how far the two crystals would react in time, or whether this interface could be grown. Other faces, endings or oxygen contents can give very different values."], "caution": "Some of these results are doubtful; see the notes after them.", "substrate": {"formula": "ScTaO4", "space_group": "P2/c", "lattice_lengths_A": [4.803, 5.675, 5.108], "face": "(11-1)", "cells_in_the_ending": 1, "outer_planes_before_relaxing": "O₂, O at 0.4 Å, ScTaO₂ at 1.1 Å, ScTa at 1.4 Å", "on_the_relaxed_bare_face": "each element's outermost atom lies at a depth of 0.0 Å for O, 0.8 Å for Sc and 1.0 Å for Ta", "hse06_gap_eV": 5.79, "r2scan_rvv10_gap_without_spin_orbit_coupling_eV": 4.66, "spin_orbit_coupling_included": true, "bare_ionisation_energy_eV": 8.51, "bare_electron_affinity_eV": 2.72}, "film": {"formula": "Hf2S", "space_group": "P6_3/mmc", "lattice_lengths_A": [3.366, 3.366, 11.71], "face": "(10-12)", "cells_in_the_ending": 1, "outer_planes_before_relaxing": "Hf, Hf at 0.7 Å, Hf₂S₂ at 1.7 Å, Hf at 2.6 Å", "on_the_relaxed_bare_face": "each element's outermost atom lies at a depth of 0.0 Å for Hf and 1.2 Å for S", "note": "The lattice lengths are the unstrained crystal's, and the bare levels the strained film's.", "bare_work_function_eV": 3.86}, "fit": "2 cells of Hf₂S(10-12) on 2 of ScTaO₄(11-1), with [1-210] along [101], in 92.6 Å² and 204 atoms; the film is strained by +4.3% and +0.9% in the plane and −1.6% along its normal", "values": {"electron_barrier_eV": 0.8, "hole_barrier_eV": 4.99, "work_of_separation_J_per_m2": 2.52, "shortest_distance_across_A": 2.08, "interface_dipole_eV": 0.34}, "standard_errors": {}, "definitions": {"electron_barrier_eV": "The substrate's conduction edge less the Fermi level.", "hole_barrier_eV": "The Fermi level less the substrate's valence edge.", "work_of_separation_J_per_m2": "The energy to part the interface into two relaxed slabs, with the film still strained.", "shortest_distance_across_A": "The shortest distance between an atom of the substrate and one of the film.", "interface_dipole_eV": "How far joining raises the film's levels against the substrate's, from where a common vacuum level puts them."}, "search": ["the learned potential PET-MAD, with D3's dispersion, relaxed 48 placings of 3 pairs of endings, and has a work of separation of 2.55 J/m² for this one", "ScTaO₄ ends, before relaxing and in one cell of its face, in O₂, O at 0.4 Å, ScTaO₂ at 1.1 Å, ScTa at 1.4 Å", "Hf₂S ends, before relaxing and in one cell of its face, in Hf, Hf at 0.7 Å, Hf₂S₂ at 1.7 Å, Hf at 2.6 Å"], "other_endings": ["in the same DFT with Hf₂S ending in Hf, Hf₂S₂ at 1.0 Å, Hf at 1.9 Å, Hf at 2.6 Å, which ranks 0.57 J/m² behind: electron barrier 1.42 eV, hole barrier 4.37 eV, dipole −0.55 eV and work of separation 1.84 J/m², with a bare work function of 3.59 eV for Hf₂S and Hf–O nearest across (its joined cell's furthest atom, of Hf, moved 0.40 Å)", "in the same DFT with Hf₂S ending in Hf₂S₂, Hf at 1.0 Å, Hf at 1.7 Å, Hf₂S₂ at 2.7 Å, which ranks 0.60 J/m² behind: electron barrier 1.35 eV, hole barrier 4.44 eV, dipole −0.01 eV and work of separation 1.96 J/m², with a bare work function of 4.06 eV for Hf₂S and Hf–O nearest across (its joined cell's furthest atom, of O, moved 1.03 Å)"], "bonding": "shortest distance across 2.08 Å (Hf–O, the film's atom first); contacts within 1.17 times their covalent radii and 0.7 Å of both atoms' shortest: Hf–O 18.4 per nm² at 2.08–2.30 Å, Hf–Ta 3.2 per nm² at 2.79–2.95 Å, Hf–Sc 1.1 per nm² at 3.39 Å", "structure": {"cell_A": [[6.922, 0.0, 0.0], [-0.437, 13.381, 0.0], [0.0, 0.0, 43.2]], "symbols": "O O O Sc Ta O O Ta Sc O O O O O O Sc Ta O O Sc Ta O O O O O O Sc Ta O O Ta Sc O O O O O O Sc Ta O O Ta Sc O O O O O O Sc Ta O O Ta Sc O O O O O O Sc Ta O O Sc Ta O O O O O O Sc Ta O O Ta Sc O O O O O O Sc Ta O O Sc Ta O O O O O O Sc Ta O O Ta Sc O O O O O O Sc Ta O O Ta Sc O O O O O O Sc Ta O O Ta Sc O O O O O O Sc Ta O O Sc Ta O O O Hf S S Hf Hf Hf Hf S S Hf Hf Hf Hf S S Hf Hf Hf Hf S S Hf Hf Hf Hf S S Hf Hf Hf Hf S S Hf Hf Hf Hf S S Hf Hf Hf Hf S S Hf Hf Hf Hf S S Hf Hf Hf Hf S S Hf Hf Hf", "substrate_atoms": 144, "positions_from_the_learned_potential_A": [[1.94, 0.58, 6.82], [4.62, 0.7, 6.93], [0.04, 2.72, 7.05], [5.05, 2.59, 7.66], [6.66, 6.24, 7.78], [3.0, 3.19, 7.6], [5.25, 4.78, 7.69], [1.48, 2.02, 7.93], [3.28, 5.26, 8.16], [1.19, 5.18, 8.54], [0.15, 0.53, 8.83], [2.95, 0.7, 9.16], [5.25, 2.5, 9.69], [1.09, 2.63, 9.86], [3.42, 4.62, 10.09], [1.35, 4.53, 10.59], [6.7, 1.19, 10.62], [6.25, 5.05, 10.76], [4.82, 13.38, 10.94], [3.24, 0.51, 11.16], [4.85, 3.84, 11.09], [1.18, 0.4, 11.61], [3.42, 2.44, 11.84], [6.21, 2.55, 12.03], [1.59, 4.38, 12.7], [4.37, 4.51, 12.9], [6.63, 6.53, 13.14], [4.6, 6.43, 13.65], [2.98, 3.08, 13.65], [6.25, 0.24, 13.79], [1.55, 1.88, 13.95], [1.14, 5.73, 14.09], [6.44, 2.38, 14.09], [4.41, 2.28, 14.6], [6.67, 4.31, 14.84], [2.53, 4.43, 15.03], [4.83, 6.26, 15.71], [0.69, 6.38, 15.9], [6.63, 1.71, 16.14], [4.6, 1.61, 16.65], [6.22, 4.96, 16.66], [2.57, 2.12, 16.79], [4.79, 3.76, 16.96], [1.14, 0.92, 17.09], [2.76, 4.26, 17.09], [0.73, 4.16, 17.6], [2.99, 6.18, 17.84], [5.77, 6.3, 18.04], [4.65, 1.35, 18.8], [0.67, 1.61, 18.92], [2.9, 3.63, 19.18], [0.89, 3.56, 19.68], [6.41, 0.12, 19.73], [5.76, 3.96, 19.69], [1.01, 5.66, 19.96], [4.34, 2.79, 20.03], [5.86, 6.05, 20.04], [3.83, 5.93, 20.67], [2.8, 1.5, 20.96], [5.87, 1.59, 20.99], [1.29, 3.75, 21.99], [4.03, 3.38, 21.98], [6.01, 5.29, 22.04], [4.13, 5.33, 22.83], [2.29, 2.24, 22.7], [2.3, 6.06, 23.71], [1.96, 0.25, 23.19], [5.62, 2.16, 22.93], [0.48, 5.28, 23.3], [3.81, 1.95, 23.92], [0.53, 2.13, 23.78], [2.21, 3.85, 24.85], [5.18, 7.27, 6.82], [0.94, 7.39, 6.93], [3.29, 9.41, 7.05], [1.37, 9.28, 7.66], [2.98, 12.93, 7.78], [6.24, 9.89, 7.6], [1.57, 11.47, 7.69], [4.73, 8.72, 7.93], [6.53, 11.95, 8.16], [4.43, 11.87, 8.54], [3.4, 7.22, 8.83], [6.19, 7.39, 9.16], [1.57, 9.19, 9.69], [4.33, 9.32, 9.86], [-0.26, 11.31, 10.09], [4.59, 11.22, 10.59], [3.02, 7.89, 10.62], [2.57, 11.74, 10.76], [1.58, 6.68, 10.94], [6.48, 7.2, 11.16], [1.17, 10.53, 11.09], [4.42, 7.09, 11.61], [-0.26, 9.13, 11.84], [2.53, 9.24, 12.03], [4.83, 11.07, 12.7], [0.69, 11.2, 12.9], [2.95, 13.22, 13.14], [0.92, 13.12, 13.65], [6.22, 9.77, 13.65], [2.57, 6.93, 13.79], [4.79, 8.57, 13.95], [4.38, 12.42, 14.09], [2.76, 9.07, 14.09], [0.73, 8.98, 14.6], [2.99, 11.0, 14.84], [5.77, 11.12, 15.03], [1.15, 12.95, 15.71], [3.93, 13.07, 15.9], [2.95, 8.4, 16.14], [0.92, 8.31, 16.65], [2.54, 11.65, 16.66], [5.81, 8.81, 16.79], [1.11, 10.45, 16.96], [4.38, 7.61, 17.09], [6.0, 10.95, 17.09], [3.97, 10.85, 17.6], [6.23, 12.87, 17.84], [2.09, 13.0, 18.04], [1.23, 8.18, 18.67], [3.93, 8.23, 18.94], [6.23, 10.33, 19.15], [4.18, 10.18, 19.63], [2.52, 6.79, 19.64], [2.18, 10.8, 20.02], [4.51, 12.32, 19.98], [0.75, 9.49, 19.99], [2.54, 12.99, 20.02], [0.49, 12.74, 20.65], [6.23, 8.0, 20.56], [2.11, 8.16, 21.0], [4.56, 9.93, 21.65], [0.29, 9.93, 21.85], [3.35, 12.28, 22.34], [1.48, 11.49, 22.52], [5.75, 8.46, 22.37], [5.7, 0.07, 23.33], [4.27, 7.44, 22.82], [2.24, 8.02, 23.0], [5.08, 11.41, 23.0], [0.26, 7.32, 23.07], [2.02, 9.81, 23.87], [5.58, 9.65, 23.98], [5.83, 0.5, 36.27], [5.48, 9.3, 36.28], [4.08, 2.4, 36.38], [3.71, 11.29, 36.09], [0.59, 4.85, 35.26], [3.79, 8.05, 34.76], [0.61, 1.76, 33.82], [3.75, 10.5, 33.66], [5.77, 3.75, 33.73], [5.43, 12.55, 33.61], [5.63, 6.28, 32.87], [5.52, 9.31, 32.08], [5.73, 3.05, 31.24], [5.44, 11.81, 31.13], [3.94, 5.1, 31.18], [4.08, 0.47, 31.06], [0.39, 7.6, 30.23], [3.75, 10.62, 29.53], [0.49, 4.41, 28.61], [3.62, 13.16, 28.61], [5.64, 6.42, 28.56], [5.73, 1.83, 28.52], [5.54, 8.89, 27.66], [5.36, 11.98, 27.03], [5.75, 5.67, 25.96], [5.65, 1.1, 26.1], [3.86, 7.8, 25.96], [3.95, 3.12, 25.85], [0.29, 10.38, 25.17], [3.36, 13.22, 24.35], [2.37, 0.5, 36.27], [2.02, 9.3, 36.28], [0.62, 2.4, 36.38], [0.25, 11.29, 36.09], [4.05, 4.85, 35.26], [0.33, 8.05, 34.76], [4.07, 1.76, 33.82], [0.29, 10.5, 33.66], [2.31, 3.75, 33.73], [1.97, 12.55, 33.61], [2.16, 6.28, 32.87], [2.05, 9.31, 32.08], [2.27, 3.05, 31.24], [1.98, 11.81, 31.13], [0.48, 5.1, 31.18], [0.62, 0.47, 31.06], [3.85, 7.6, 30.23], [0.28, 10.62, 29.53], [3.95, 4.41, 28.61], [0.14, 13.16, 28.61], [2.17, 6.42, 28.55], [2.27, 1.84, 28.52], [2.08, 8.91, 27.67], [1.91, 11.99, 27.06], [2.22, 5.74, 25.92], [2.23, 1.04, 26.14], [0.4, 7.84, 26.03], [0.45, 3.13, 25.77], [3.64, 10.3, 25.19], [0.03, 13.29, 24.57]], "relaxed_positions_A": [[1.94, 0.58, 6.82], [4.62, 0.7, 6.93], [0.04, 2.72, 7.05], [5.05, 2.59, 7.66], [6.66, 6.24, 7.78], [3.0, 3.19, 7.6], [5.25, 4.78, 7.69], [1.48, 2.02, 7.93], [3.28, 5.26, 8.16], [1.19, 5.18, 8.54], [0.15, 0.53, 8.83], [2.95, 0.7, 9.16], [5.25, 2.5, 9.69], [1.09, 2.63, 9.86], [3.42, 4.62, 10.09], [1.35, 4.53, 10.59], [6.7, 1.19, 10.62], [6.25, 5.05, 10.76], [4.82, 13.38, 10.94], [3.24, 0.51, 11.16], [4.85, 3.84, 11.09], [1.18, 0.4, 11.61], [3.42, 2.44, 11.84], [6.21, 2.55, 12.03], [1.59, 4.38, 12.7], [4.37, 4.51, 12.9], [6.63, 6.53, 13.14], [4.6, 6.43, 13.65], [2.98, 3.08, 13.65], [6.25, 0.24, 13.79], [1.55, 1.88, 13.95], [1.14, 5.73, 14.09], [6.44, 2.38, 14.09], [4.41, 2.28, 14.6], [6.67, 4.31, 14.84], [2.53, 4.43, 15.03], [4.83, 6.26, 15.71], [0.69, 6.38, 15.9], [6.63, 1.71, 16.14], [4.6, 1.61, 16.65], [6.22, 4.96, 16.66], [2.57, 2.12, 16.79], [4.79, 3.76, 16.96], [1.14, 0.92, 17.09], [2.76, 4.26, 17.09], [0.73, 4.16, 17.6], [2.99, 6.18, 17.84], [5.77, 6.3, 18.04], [4.66, 1.37, 18.77], [0.7, 1.6, 18.91], [2.89, 3.6, 19.17], [0.89, 3.54, 19.77], [6.4, 0.13, 19.73], [5.76, 3.94, 19.71], [1.03, 5.63, 19.97], [4.31, 2.78, 20.07], [5.85, 6.04, 20.06], [3.83, 5.94, 20.62], [2.89, 1.48, 21.0], [5.85, 1.57, 20.98], [1.11, 3.55, 21.99], [4.01, 3.43, 21.98], [5.98, 5.31, 22.0], [4.18, 5.35, 22.91], [2.34, 2.23, 22.78], [2.3, 6.02, 23.75], [2.05, 0.26, 23.16], [5.8, 2.16, 22.91], [0.42, 5.37, 23.31], [4.0, 1.91, 23.89], [0.6, 2.01, 23.93], [2.35, 3.66, 24.73], [5.18, 7.27, 6.82], [0.94, 7.39, 6.93], [3.29, 9.41, 7.05], [1.37, 9.28, 7.66], [2.98, 12.93, 7.78], [6.24, 9.89, 7.6], [1.57, 11.47, 7.69], [4.73, 8.72, 7.93], [6.53, 11.95, 8.16], [4.43, 11.87, 8.54], [3.4, 7.22, 8.83], [6.19, 7.39, 9.16], [1.57, 9.19, 9.69], [4.33, 9.32, 9.86], [-0.26, 11.31, 10.09], [4.59, 11.22, 10.59], [3.02, 7.89, 10.62], [2.57, 11.74, 10.76], [1.58, 6.68, 10.94], [6.48, 7.2, 11.16], [1.17, 10.53, 11.09], [4.42, 7.09, 11.61], [-0.26, 9.13, 11.84], [2.53, 9.24, 12.03], [4.83, 11.07, 12.7], [0.69, 11.2, 12.9], [2.95, 13.22, 13.14], [0.92, 13.12, 13.65], [6.22, 9.77, 13.65], [2.57, 6.93, 13.79], [4.79, 8.57, 13.95], [4.38, 12.42, 14.09], [2.76, 9.07, 14.09], [0.73, 8.98, 14.6], [2.99, 11.0, 14.84], [5.77, 11.12, 15.03], [1.15, 12.95, 15.71], [3.93, 13.07, 15.9], [2.95, 8.4, 16.14], [0.92, 8.31, 16.65], [2.54, 11.65, 16.66], [5.81, 8.81, 16.79], [1.11, 10.45, 16.96], [4.38, 7.61, 17.09], [6.0, 10.95, 17.09], [3.97, 10.85, 17.6], [6.23, 12.87, 17.84], [2.09, 13.0, 18.04], [1.23, 8.18, 18.64], [3.94, 8.25, 18.91], [6.23, 10.32, 19.13], [4.19, 10.18, 19.67], [2.5, 6.79, 19.64], [2.18, 10.79, 20.03], [4.5, 12.33, 19.98], [0.75, 9.48, 20.01], [2.55, 13.01, 20.04], [0.48, 12.76, 20.66], [6.26, 7.98, 20.56], [2.13, 8.17, 20.98], [4.59, 9.96, 21.64], [0.31, 9.91, 21.86], [3.41, 12.23, 22.39], [1.54, 11.48, 22.5], [5.73, 8.49, 22.37], [5.84, 0.06, 23.31], [4.23, 7.45, 22.78], [2.24, 8.0, 23.01], [5.18, 11.41, 23.02], [0.3, 7.33, 23.02], [2.14, 9.79, 23.84], [5.63, 9.62, 24.0], [5.95, 0.42, 36.3], [5.6, 9.22, 36.3], [4.2, 2.32, 36.41], [3.84, 11.21, 36.12], [0.71, 4.77, 35.28], [3.91, 7.97, 34.79], [0.73, 1.68, 33.85], [3.87, 10.42, 33.69], [5.89, 3.67, 33.75], [5.55, 12.48, 33.63], [5.75, 6.2, 32.9], [5.64, 9.23, 32.11], [5.85, 2.97, 31.27], [5.56, 11.73, 31.15], [4.06, 5.02, 31.2], [4.2, 0.39, 31.08], [0.51, 7.52, 30.25], [3.86, 10.54, 29.55], [0.61, 4.31, 28.64], [3.73, 13.08, 28.63], [5.75, 6.33, 28.55], [5.84, 1.75, 28.54], [5.66, 8.85, 27.67], [5.47, 11.9, 27.03], [5.86, 5.59, 25.85], [5.77, 1.04, 26.12], [3.98, 7.7, 25.95], [4.06, 3.03, 25.81], [0.37, 10.28, 25.18], [3.47, 13.19, 24.31], [2.49, 0.42, 36.3], [2.14, 9.22, 36.3], [0.74, 2.32, 36.41], [0.37, 11.21, 36.12], [4.17, 4.77, 35.28], [0.45, 7.97, 34.79], [4.19, 1.68, 33.85], [0.41, 10.42, 33.69], [2.43, 3.67, 33.75], [2.09, 12.48, 33.63], [2.29, 6.2, 32.9], [2.18, 9.23, 32.11], [2.39, 2.97, 31.27], [2.1, 11.73, 31.15], [0.6, 5.02, 31.2], [0.74, 0.39, 31.08], [3.98, 7.52, 30.25], [0.39, 10.54, 29.55], [4.07, 4.31, 28.64], [0.26, 13.08, 28.62], [2.3, 6.32, 28.54], [2.38, 1.76, 28.54], [2.19, 8.85, 27.69], [2.02, 11.9, 27.06], [2.33, 5.64, 25.87], [2.37, 0.93, 26.14], [0.53, 7.75, 26.01], [0.63, 3.04, 25.81], [3.78, 10.21, 25.21], [0.13, 13.24, 24.57]], "largest_force_eV_per_A": 0.044}, "notes_on_the_results": {"warnings": ["The joined cell has rearranged, moving an atom of O in ScTaO₄ by 1.8 Å, and another search could end elsewhere.", "The crystals have begun to react or mix, and the values include that. These atoms have lost at least half of their shortest bonds to their own crystal, and are bonded to the other: 1 O of ScTaO₄ (from Ta to Hf)."]}, "run_times": ["structure search with the learned potential PET-MAD and D3 (204 atoms): 488 s on 16 vCPUs (Intel Xeon).", "r²SCAN+rVV10 potentials and edges of a bulk crystal in our DFT code (12 atoms): 5 s on 16 vCPUs (AMD EPYC).", "HSE06 band edges of a bulk crystal in our DFT code (12 atoms): 11 s on 16 vCPUs (AMD EPYC).", "r²SCAN+rVV10 relaxation of a slab in our DFT code, 7 runs (60 to 204 atoms): 101 to 1,742 s each on 16 vCPUs (AMD EPYC, Intel Xeon).", "r²SCAN+rVV10 single point of a slab in our DFT code, 3 runs (204 atoms): 422 to 571 s each on 60 vCPUs (Intel Xeon).", "r²SCAN+rVV10 single point of a slab in our DFT code, 4 runs (60 to 144 atoms): 138 to 385 s each on 16 vCPUs (AMD EPYC, Intel Xeon)."]}